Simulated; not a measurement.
{"reaction": "AlH(CH3)Cl + AlH3 → AlH2Cl + AlH2(CH3)", "what": "Exchange of ligands in the gas: CH3 on Al changes places with H on the Al of AlH3.", "about": "One reaction of two uncharged molecules in the gas. The first is a precursor for atomic layer or chemical vapour deposition, a fragment of one or the product of its earlier exchanges, and the other a co-reactant, etchant, by-product or radical that it may meet. Such reactions run where doses overlap, and are only analogues of those on a surface. The reaction was listed by rule, so the same pair may react faster in another way, and its molecules may never have been made. Each is taken as a monomer, though some, such as BH3 and many of Al's, dimerise. Formulas show which atoms are joined, and no multiple bonds.", "method": {"program": "PySCF 2.15.1, in Gaussian basis sets with density fitting. Elements beyond Kr have scalar-relativistic core potentials, and lighter ones no relativity.", "search": "The learned potential OrbMol-v2 searched each molecule's shapes, conformers and spins. It sought the path from random guesses with the bonds half made, and by drawing the free molecules together, and followed each saddle down on both sides. Isomers of one complex are taken to interconvert freely.", "structures": "The lowest few forms of each molecule and the lowest path's saddles were relaxed in ωB97X-D3(BJ), in def2-TZVP with def2-SVP on C and H. So were that path's intermediates, and the reactants' complex and the deepest one where the potential binds them by over 34 kJ/mol, in one whole spin. That functional also gave the harmonic vibrations (by finite differences), the dipoles, the Mayer bond orders and the Hirshfeld charges, whose free atoms are spherical, spin-restricted Hartree–Fock ones.", "energies": "Single points on those structures in def2-TZVPD, with no counterpoise correction. ωB97M-V is the main method, and each molecule has the spin that is lowest in it. Open shells are unrestricted, and so is a singlet saddle, pair's complex or molecule with a partly filled d shell, where ωB97X-D3(BJ) finds that lower. Those states were tested for stability only in that functional, from which the others start. The d⁰ molecules of Cr, Ru and Os were tested too, unless a doubt says otherwise, but are taken as open shells only where all four functionals prefer that by 8 kJ/mol or more, since exact exchange favours it. Other singlet molecules are restricted and untested. r²SCAN has no exact exchange, and usually puts barriers too low. Spin–orbit coupling is left out, but for the levels of free O, OH and halogen atoms, which are from separate first-order PBE0 runs in our DFT code.", "CCSD(T)": "On restricted Hartree–Fock orbitals with a frozen core, in def2-TZVPP, plus MP2's change on going to def2-QZVPP. It isn't extrapolated to a complete basis. Transition metals' outer s and p shells, and the d shells of Ga to Br and In to I, are correlated in these valence bases with no counterpoise correction, which overbinds their saddles and complexes (by up to 26 kJ/mol, or 39%, in a few tests in MP2).", "thermal_terms": "Ideal gases at 1 bar, of rigid rotors with unscaled harmonic vibrations, each in one conformer. The entropy of modes under about 100 cm⁻¹ is damped by Grimme's formula. All the methods share these terms.", "rates": "Transition-state theory from the free reactants over each saddle, with Eckart's tunnelling. That is in series with their meeting, as hard spheres 5 Å across, and with the products' parting, by detailed balance with such a meeting (or for a single product, with its falling apart at kT/h). They're forward rates, in the limit of high pressure, with any complex in a steady state. An error of 10 kJ/mol changes one eightfold at 300 °C. The shared entropies' error can be tenfold too, and isn't in the spread."}, "known_errors": ["Against measurements on small molecules, ωB97M-V missed three of our five marks. Its reaction enthalpies are off by 7 kJ/mol on average (8%) in 27 cases with no transition metal, which passed, and by 20 (24%) in 14 with one, which missed. Its 16 rates of abstraction are off threefold on average, which passed. Its 12 other rates are off twentyfold, and their changes between like cases by 106%, which missed. The worst are its only two of transition metals: Ti(NMe2)4 with NH3 is ten million times too slow, for no known reason, and Fe(CO)4 with H2, which changes spin, 20,000 times too fast. Its 20 activation energies are off by 7 kJ/mol (42%), which missed. In that order CCSD(T), which lacks that Ti case, is off by 6%, 16%, elevenfold, eightfold and 21%. Four more cases have no calculated rate. Nearly all the rates are of silanes and germanes, and none is of Mo, W, Ru, Rh or Ir, nor of an exchange between centres, a silylation, an addition to an oxo or a transfer of O.", "In 47 random cases with a rate, most of them small, a separate search from other random starts gave one over ten times higher in 1 (2%), by 300,000 times, and over ten times lower in 2.", "DFT refines only the potential's lowest saddle for a stage, unless that fails. "], "molecules": {"AlH(CH3)Cl": {"spin": "singlet", "reacting_bonds": ["Al–C 1.94 Å, order 1.10"], "charges_e": ["Al +0.55"], "dipole_D": 1.95, "symmetry_number": 1}, "AlH3": {"spin": "singlet", "reacting_bonds": ["Al–H 1.59 Å, order 0.95"], "charges_e": ["Al +0.49"], "dipole_D": 0.0, "symmetry_number": 6}, "AlH2Cl": {"spin": "singlet", "reacting_bonds": ["Al–H 1.57 Å, order 0.95"], "charges_e": ["Al +0.52"], "dipole_D": 1.3, "symmetry_number": 2}, "AlH2(CH3)": {"spin": "singlet", "reacting_bonds": ["Al–C 1.95 Å, order 1.07"], "charges_e": ["Al +0.52"], "dipole_D": 0.82, "symmetry_number": 2}}, "reaction_enthalpy_at_298_K_kJ_mol": {"ωB97M-V": 5.2, "PW6B95-D3(BJ)": 5.0, "PBE0-D3(BJ)": 5.3, "r²SCAN-D4": 5.1, "CCSD(T)": 4.8, "range": "0.5 kJ/mol, of values near zero", "signs": "agree"}, "of_which_zero_point_kJ_mol": 0.9, "reaction_entropy_at_298_K_J_mol_K": 8.1, "ωB97M-V_reaction_free_energy_at_1_bar_kJ_mol": {"100 °C": 2.2, "200 °C": 1.3, "300 °C": 0.5, "400 °C": -0.4}, "paths": [{"whole_spin": "singlet", "tries": 64, "path": "The lowest found. A lower one may exist.", "stages": [{"no_barrier": "On the potential the free reactants can fall together into the products' complex with no barrier. ωB97X-D3(BJ) single points at 21 places on that approach, from +1 to -137 kJ/mol over those molecules in their lowest spins, show none over 4 kJ/mol, though one between two of them wouldn't show, and that functional and basis tend to bind more than ωB97M-V does."}], "lowest_complexes_found": [{"what": "the reactants' complex", "enthalpy_over_the_free_reactants_at_298_K_kJ_mol": {"ωB97M-V": -127.9, "PW6B95-D3(BJ)": -139.0, "PBE0-D3(BJ)": -142.3, "r²SCAN-D4": -145.3, "range": "17.4 kJ/mol, 13% of their mean size", "signs": "agree"}, "entropy_at_298_K_J_mol_K": -152.7, "parting": ["Al–C 1.93 Å, order 1.14", "Al–H 1.73 Å, order 0.47"], "forming": ["Al–H 1.73 Å, order 0.46", "Al–C 3.94 Å, order 0.00"], "other_bonds_between_the_two": ["Al–Al 2.58 Å, order 0.37", "H–Al 1.73 Å, order 0.47"], "charge_on_the_first_reactants_atoms_e": 0.0}]}], "rates": {"no_saddle": "The methods enter only by the reaction's free energy, so their agreement says nothing of the rate's error.", "°C": [100, 200, 300, 400], "log10_rate_constant_cm3_per_molecule_and_s": {"hard spheres": [-9.8, -9.7, -9.6, -9.5]}, "ωB97M-V_log10_chance_per_collision": [-0.5, -0.4, -0.3, -0.3], "ωB97M-V_limited_at_300_°C_by": "the products' parting, so this is only a ceiling, and the need to line up can make the real rate far lower"}, "doubts": ["Some of these results are doubtful; see the notes after them."], "notes_on_the_results": {"doubts": ["At 100 °C and 1 bar a complex's free energy in ωB97M-V is 71 kJ/mol under both the free reactants' and the products'. So once collisions have cooled it the pair can be held there, and the products may come far more slowly than this rate, which counts only free reactants."]}, "run_times": ["search over shapes, conformers and spins, with the learned potential OrbMol-v2, 4 runs (4 to 7 atoms): 13 to 23 s each on 4 vCPUs (AMD EPYC, Intel Xeon).", "ωB97X-D3(BJ) relaxations and vibrations, and single points in four functionals, in PySCF, 4 runs (4 to 7 atoms): 15 to 58 s each on 4 vCPUs (AMD EPYC).", "search for a reaction's path, with the learned potential OrbMol-v2 (11 atoms): 280 s on 16 vCPUs (AMD EPYC).", "ωB97X-D3(BJ) single points along a path, in PySCF (11 atoms): 79 s on 8 vCPUs (AMD EPYC).", "ωB97X-D3(BJ) relaxation of a complex, its vibrations, and single points in four functionals, in PySCF (11 atoms): 305 s on 8 vCPUs (Intel Xeon).", "CCSD(T) in a triple-zeta basis, and MP2 in that and a quadruple-zeta one, in PySCF, 4 runs (4 to 7 atoms): 7 to 56 s each on 4 vCPUs (AMD EPYC)."]}